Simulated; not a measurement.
{"series": "Adsorption of the carboxylic acids, RCOOH, on amorphous SiO₂ with 4.1 F per nm²", "what_changes": "the group R", "about": "These values are gathered from the members' own records, and the series may have further members that aren't given here. A pair of members is compared in the methods that have both. The methods disagree on it if two put it in opposite orders, each by more than any stated margin, and it's otherwise too close to tell if one is within that margin. Signs are counted likewise. A percentage is null where the mean size is within the margin. Agreement between methods doesn't show that they're right.", "quantities": [{"quantity": "adsorption energy, in eV", "methods_and_checks": ["Plane-wave PAW DFT, with one adsorbate in a periodic slab's cell. A learned potential proposed the poses, r²SCAN+rVV10 relaxed the best, and the other functionals took its lowest structure, which they relaxed again on metals and left as it was elsewhere, so another form may be lower in them. Each value is for the lowest structure found in which the adsorbate stays whole, counted from the clean slab and the free adsorbate, and is negative for binding. A member that reacted in every start, or in effect in its lowest structure, is missing. Reactions weren't searched for and no barrier was calculated, so a member with no remark on a lower product may be only metastable too. Members can also differ in their cell, as each one's coverage shows, and unlike surfaces in their slab's thickness and in how fully they're ended."], "members": [{"member": "HCOOH", "note": "0.7 per nm²; hydrogen-bonded, reaching below the outermost atoms; counted from a metastable form of the clean slab; its class is unchecked against measurements", "r²SCAN+rVV10": -0.51, "rev-vdW-DF2": -0.35, "RPBE-D3": -0.24, "HSE06-D3": -0.4, "ωB97M-V": -0.52}, {"member": "AcOH", "note": "0.7 per nm²; hydrogen-bonded, reaching below the outermost atoms; counted from a metastable form of the clean slab; its class is unchecked against measurements", "r²SCAN+rVV10": -0.67, "rev-vdW-DF2": -0.51, "RPBE-D3": -0.39, "HSE06-D3": -0.57, "ωB97M-V": -0.7}, {"member": "EtCOOH", "note": "0.7 per nm²; hydrogen-bonded, reaching below the outermost atoms; counted from a metastable form of the clean slab; its class is unchecked against measurements", "r²SCAN+rVV10": -0.73, "rev-vdW-DF2": -0.58, "RPBE-D3": -0.47, "HSE06-D3": -0.66, "ωB97M-V": -0.78}, {"member": "tBuCOOH", "note": "0.7 per nm²; hydrogen-bonded, reaching below the outermost atoms; counted from a metastable form of the clean slab; its class is unchecked against measurements", "r²SCAN+rVV10": -0.68, "rev-vdW-DF2": -0.54, "RPBE-D3": -0.51, "HSE06-D3": -0.64, "ωB97M-V": -0.72}, {"member": "CF3COOH", "note": "0.7 per nm²; hydrogen-bonded, reaching below the outermost atoms; counted from a metastable form of the clean slab; its class is unchecked against measurements", "r²SCAN+rVV10": -0.63, "rev-vdW-DF2": -0.5, "RPBE-D3": -0.4, "HSE06-D3": -0.52, "ωB97M-V": -0.62}], "agreement": {"margin": 0.05, "all methods": {"on_each_member's_sign": {"agree": 5, "disagree": 0}, "on_each_pair's_order": {"agree": 6, "disagree": 0, "too_close_to_tell": 4}}, "rev-vdW-DF2 against r²SCAN+rVV10": {"on_each_member's_sign": {"agree": 5, "disagree": 0}, "on_each_pair's_order": {"agree": 6, "disagree": 0, "too_close_to_tell": 4}, "mean_difference": 0.148, "mean_absolute_difference_as_percent_of_the_mean_size": 23.0, "mean_absolute_difference_in_changes_between_members_as_percent_of_their_mean_size": 16.3}, "RPBE-D3 against r²SCAN+rVV10": {"on_each_member's_sign": {"agree": 5, "disagree": 0}, "on_each_pair's_order": {"agree": 6, "disagree": 0, "too_close_to_tell": 4}, "mean_difference": 0.242, "mean_absolute_difference_as_percent_of_the_mean_size": 37.6, "mean_absolute_difference_in_changes_between_members_as_percent_of_their_mean_size": 53.1}, "HSE06-D3 against r²SCAN+rVV10": {"on_each_member's_sign": {"agree": 5, "disagree": 0}, "on_each_pair's_order": {"agree": 6, "disagree": 0, "too_close_to_tell": 4}, "mean_difference": 0.086, "mean_absolute_difference_as_percent_of_the_mean_size": 13.4, "mean_absolute_difference_in_changes_between_members_as_percent_of_their_mean_size": 36.7}, "ωB97M-V against r²SCAN+rVV10": {"on_each_member's_sign": {"agree": 5, "disagree": 0}, "on_each_pair's_order": {"agree": 6, "disagree": 0, "too_close_to_tell": 4}, "mean_difference": -0.024, "mean_absolute_difference_as_percent_of_the_mean_size": 4.3, "mean_absolute_difference_in_changes_between_members_as_percent_of_their_mean_size": 30.6}}}]}